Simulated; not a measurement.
{"material": "Aem2 Bi₂TeO₅(100) on P4/nmm SnO(001)", "family": "junctions of semiconductors and insulators", "design": {"substrate": "SnO", "film": "Bi2TeO5", "fit": 1}, "method": "One abrupt interface between two stoichiometric slabs in vacuum, at 0 K, with the film strained to the substrate. Indices are on the axes of each space group's standard setting. Each crystal was relaxed beforehand in r²SCAN+rVV10 in VASP. The learned potential PET-MAD ranked its faces and endings, and with D3 chose the arrangement, and but for magnetic metals and some other magnets set the film's thinning and inner displacements and each slab's far face, which DFT holds as they are. r²SCAN+rVV10 in our DFT code (PAW, 480 eV, dipole correction) relaxed up to 6 Å on each side of the interface, and the same atoms of each slab alone, for up to three pairs of endings. The values are those of the pair with the highest work of separation less the cost of its two cuts, which is the potential's less what the bare slabs gain in DFT. Band edges are those of the unstrained bulk crystals in HSE06, plus any spin–orbit shift from r²SCAN in VASP, lined up by the atoms' potentials in each slab's middle, and followed to the interface along any field there.", "check_against_measurements": {"summary": "The valence offsets were compared with published measurements on 103 pairs, whatever face was measured, and the conduction offsets on 40, many of them derived from measured gaps. They were 0.91 and 0.93 eV off (root mean square). Half of the valence offsets were within 0.38 eV, but 19 missed by over 1 eV, and the worst by 3.9 eV. Sorted afterwards, those with a face that is said to be made neutral by a partly filled plane, or with a warning of a field, did no better than predicting no change, and those with a gap of over 6 eV were about 1.2 eV off. The work and the dipole are unchecked. About a fifth of the library was added after this comparison: most of its magnets, ordered alloys and semimetals, every crystal of over 24 atoms, and those with Pr, Nd or a noble gas.", "properties": {"valence offset": {"bar": "missed, with a mean error in a change of 0.92 eV, against a bar of 0.35 and 1.76 for predicting no change", "least_change_taken_as_resolved": "0.95 eV"}, "conduction offset": {"bar": "missed, with a mean error in a change of 0.70 eV, against a bar of 0.35 and 1.42 for predicting no change", "least_change_taken_as_resolved": "0.95 eV"}}}, "known_limit": "Our DFT code often warns that a k-mesh, which is shifted off Γ, lacks the crystal's symmetry. For 107 bulk crystals with that warning, the HSE06 gaps were within 0.1 eV of VASP's. Its effect on the slabs is untested.", "warnings": ["Only those faces of Bi₂TeO₅ that have small cells were tried, so it may have one of lower energy.", "Nothing tests how far the two crystals would react in time, or whether this interface could be grown. Other faces, endings or oxygen contents can give very different values."], "caution": "Some of these results are doubtful; see the notes after them.", "substrate": {"formula": "SnO", "space_group": "P4/nmm", "lattice_lengths_A": [3.797, 3.797, 4.771], "face": "(001)", "cells_in_the_ending": 1, "outer_planes_before_relaxing": "Sn, O₂ at 1.2 Å, Sn at 2.3 Å", "on_the_relaxed_bare_face": "each element's outermost atom lies at a depth of 0.0 Å for Sn and 1.2 Å for O", "hse06_gap_eV": 0.24, "r2scan_rvv10_gap_without_spin_orbit_coupling_eV": -0.01, "spin_orbit_coupling_included": true, "bare_ionisation_energy_eV": 4.37, "bare_electron_affinity_eV": 4.13}, "film": {"formula": "Bi2TeO5", "space_group": "Aem2", "lattice_lengths_A": [11.521, 16.439, 5.494], "face": "(100)", "cells_in_the_ending": 1, "outer_planes_before_relaxing": "O₂, BiTe₂ at 0.7 Å, O₂ at 1.6 Å, O₂ at 2.3 Å", "on_the_relaxed_bare_face": "each element's outermost atom lies at a depth of 0.0 Å for O, 0.4 Å for Bi and 0.6 Å for Te", "note": "The lattice lengths are the unstrained crystal's, and the bare levels the strained film's.", "hse06_gap_eV": 3.09, "r2scan_rvv10_gap_without_spin_orbit_coupling_eV": 2.47, "spin_orbit_coupling_included": true, "bare_ionisation_energy_eV": 6.07, "bare_electron_affinity_eV": 2.98}, "fit": "1 cell of Bi₂TeO₅(100) on 3 of SnO(001), with [001] along [110], in 43.3 Å² and 124 atoms; the film is strained by −2.0% and −2.3% in the plane and +2.3% along its normal", "values": {"valence_offset_eV": -2.24, "conduction_offset_eV": 0.6, "work_of_separation_J_per_m2": 0.28, "shortest_distance_across_A": 3.31, "interface_dipole_eV": -0.55, "alignment": "straddling (type I), with the lower conduction edge in SnO and the higher valence edge in SnO"}, "standard_errors": {}, "definitions": {"valence_offset_eV": "The film's valence edge less the substrate's.", "conduction_offset_eV": "The film's conduction edge less the substrate's.", "work_of_separation_J_per_m2": "The energy to part the interface into two relaxed slabs, with the film still strained.", "shortest_distance_across_A": "The shortest distance between an atom of the substrate and one of the film.", "interface_dipole_eV": "How far joining raises the film's levels against the substrate's, from where a common vacuum level puts them."}, "search": ["the learned potential PET-MAD, with D3's dispersion, relaxed 32 placings, and has a work of separation of 0.28 J/m² for this one", "SnO ends, before relaxing and in one cell of its face, in Sn, O₂ at 1.2 Å, Sn at 2.3 Å", "Bi₂TeO₅ ends, before relaxing and in one cell of its face, in O₂, BiTe₂ at 0.7 Å, O₂ at 1.6 Å, O₂ at 2.3 Å"], "other_endings": [], "bonding": "shortest distance across 3.31 Å (O–Sn, the film's atom first); contacts within 1.17 times their covalent radii and 0.7 Å of both atoms' shortest: none", "structure": {"cell_A": [[3.797, 3.797, 0.0], [-7.594, 3.797, 0.0], [0.0, 0.0, 60.48]], "symbols": "Sn O O Sn Sn O O Sn Sn O O Sn Sn O O Sn Sn O O Sn Sn O O Sn Sn O O Sn Sn O O Sn Sn O O Sn Sn O O Sn Sn O O Sn Sn O O Sn Sn O O Sn Sn O O Sn Sn O O Sn O O Bi Te Te O O O O O Bi Bi Bi O O O O O O Bi Bi Bi O O O O O Te Te Bi O O O O Bi Te Te O O O O O Bi Bi Bi O O O O O O Bi Bi Bi O O O O O Te Te Bi O O", "substrate_atoms": 60, "positions_from_the_learned_potential_A": [[-3.8, 5.7, 7.14], [-3.8, 3.8, 8.3], [-1.9, 5.7, 8.3], [-1.9, 3.8, 9.45], [-3.8, 5.7, 12.04], [-3.8, 3.8, 13.2], [-1.9, 5.7, 13.2], [-1.9, 3.8, 14.35], [-3.8, 5.7, 16.81], [-3.8, 3.8, 17.97], [-1.9, 5.7, 17.97], [-1.9, 3.8, 19.12], [-3.8, 5.7, 21.58], [-3.8, 3.8, 22.74], [-1.9, 5.7, 22.74], [-1.9, 3.8, 23.89], [-3.85, 5.65, 26.59], [-3.94, 3.69, 27.73], [-2.0, 5.56, 27.71], [-1.93, 3.75, 28.88], [-0.0, 1.9, 7.14], [-0.01, 0.0, 8.3], [1.89, 1.9, 8.3], [-5.7, 3.8, 9.45], [-0.0, 1.9, 12.04], [0.0, 0.0, 13.2], [1.9, 1.9, 13.2], [-5.7, 3.8, 14.35], [-0.0, 1.9, 16.81], [0.0, 0.0, 17.97], [1.9, 1.9, 17.97], [-5.7, 3.8, 19.12], [-0.0, 1.9, 21.58], [0.0, 0.0, 22.74], [1.9, 1.9, 22.74], [-5.7, 3.8, 23.89], [0.09, 1.98, 26.59], [-7.53, 3.84, 27.59], [-5.65, 5.74, 27.89], [-5.75, 3.75, 28.89], [-3.8, 1.9, 7.14], [-0.01, 3.8, 8.3], [-1.9, 1.9, 8.3], [1.89, 3.8, 9.45], [-3.8, 1.9, 12.04], [-0.0, 3.8, 13.2], [-1.9, 1.9, 13.2], [1.9, 3.8, 14.35], [-3.8, 1.9, 16.81], [-0.0, 3.8, 17.97], [-1.9, 1.9, 17.97], [1.9, 3.8, 19.12], [-3.8, 1.9, 21.58], [-0.0, 3.8, 22.74], [-1.9, 1.9, 22.74], [1.9, 3.8, 23.89], [-0.03, 5.65, 26.59], [0.07, 3.86, 27.87], [-1.84, 1.99, 27.59], [2.01, 3.9, 28.92], [-1.81, 2.37, 53.31], [-6.97, 3.71, 53.34], [2.26, 4.0, 52.72], [-1.62, 4.07, 52.55], [-5.27, 3.92, 52.58], [0.07, 3.93, 51.75], [-5.45, 5.59, 51.73], [-2.61, 3.84, 50.98], [-5.47, 2.87, 51.04], [-1.05, 0.65, 50.78], [0.26, 2.02, 49.7], [-3.47, 2.02, 49.52], [-3.48, 5.9, 49.54], [-1.51, 2.23, 48.48], [-7.01, 4.06, 48.52], [-3.65, 3.78, 48.24], [-1.74, 5.69, 48.26], [-5.11, 5.97, 47.97], [0.4, 4.13, 48.0], [-5.37, 4.01, 46.96], [-1.57, 3.91, 46.97], [2.15, 3.9, 46.78], [0.84, 2.48, 45.76], [-3.56, 4.83, 45.47], [-0.61, 5.63, 45.48], [-3.82, 7.48, 44.69], [-1.79, 2.29, 44.7], [-3.35, 5.85, 43.91], [-3.48, 2.2, 43.92], [0.31, 2.05, 43.8], [-4.99, 5.41, 43.12], [0.4, 4.29, 43.15], [-1.51, 2.39, 41.56], [-6.89, 3.51, 41.58], [2.21, 3.95, 40.91], [-1.59, 4.1, 40.79], [-5.24, 3.95, 40.79], [0.11, 4.19, 40.01], [-5.71, 5.57, 40.02], [-2.51, 3.73, 39.23], [-5.46, 2.92, 39.24], [-1.06, 0.58, 38.94], [0.24, 2.0, 37.92], [-3.47, 2.01, 37.74], [-3.48, 5.91, 37.75], [-1.51, 2.23, 36.7], [-7.01, 4.06, 36.73], [-3.65, 3.78, 36.45], [-1.74, 5.69, 36.47], [-5.12, 5.97, 36.19], [0.4, 4.12, 36.2], [-5.38, 4.01, 35.17], [-1.57, 3.92, 35.19], [2.15, 3.92, 35.0], [0.86, 2.54, 33.91], [-3.57, 4.85, 33.71], [-0.61, 5.75, 33.8], [-7.3, 3.73, 32.91], [-1.79, 2.03, 32.89], [-3.32, 5.83, 32.13], [-3.52, 2.21, 32.17], [0.36, 2.09, 31.97], [-5.0, 5.63, 31.33], [0.03, 4.31, 31.42]], "relaxed_positions_A": [[-3.8, 5.7, 7.14], [-3.8, 3.8, 8.3], [-1.9, 5.7, 8.3], [-1.9, 3.8, 9.45], [-3.8, 5.7, 12.04], [-3.8, 3.8, 13.2], [-1.9, 5.7, 13.2], [-1.9, 3.8, 14.35], [-3.8, 5.7, 16.81], [-3.8, 3.8, 17.97], [-1.9, 5.7, 17.97], [-1.9, 3.8, 19.12], [-3.8, 5.7, 21.58], [-3.8, 3.8, 22.74], [-1.9, 5.7, 22.74], [-1.9, 3.8, 23.89], [-3.86, 5.64, 26.47], [-3.94, 3.67, 27.62], [-2.02, 5.54, 27.6], [-1.95, 3.72, 28.76], [-0.0, 1.9, 7.14], [-0.01, 0.0, 8.3], [1.89, 1.9, 8.3], [-5.7, 3.8, 9.45], [0.0, 1.9, 12.04], [0.0, 0.0, 13.2], [1.9, 1.9, 13.2], [-5.7, 3.8, 14.35], [0.0, 1.9, 16.81], [0.0, 0.0, 17.97], [1.9, 1.9, 17.97], [-5.7, 3.8, 19.12], [0.0, 1.9, 21.58], [0.0, 0.0, 22.74], [1.9, 1.9, 22.74], [-5.7, 3.8, 23.89], [0.07, 1.96, 26.47], [-7.54, 3.82, 27.49], [-5.66, 5.72, 27.76], [-5.76, 3.73, 28.77], [-3.8, 1.9, 7.14], [-0.01, 3.8, 8.3], [-1.9, 1.9, 8.3], [1.89, 3.8, 9.45], [-3.8, 1.9, 12.04], [0.0, 3.8, 13.2], [-1.9, 1.9, 13.2], [1.9, 3.8, 14.35], [-3.8, 1.9, 16.81], [0.0, 3.8, 17.97], [-1.9, 1.9, 17.97], [1.9, 3.8, 19.12], [-3.8, 1.9, 21.58], [0.0, 3.8, 22.74], [-1.9, 1.9, 22.74], [1.9, 3.8, 23.89], [-0.05, 5.63, 26.46], [0.05, 3.84, 27.74], [-1.86, 1.95, 27.49], [1.99, 3.88, 28.79], [-1.8, 2.39, 53.28], [-6.95, 3.73, 53.32], [2.28, 4.02, 52.7], [-1.61, 4.09, 52.53], [-5.26, 3.94, 52.55], [0.09, 3.95, 51.73], [-5.43, 5.61, 51.71], [-2.6, 3.86, 50.96], [-5.46, 2.89, 51.02], [-1.04, 0.67, 50.75], [0.27, 2.04, 49.67], [-3.45, 2.04, 49.49], [-3.47, 5.92, 49.51], [-1.49, 2.25, 48.46], [-7.0, 4.08, 48.49], [-3.63, 3.8, 48.21], [-1.73, 5.71, 48.23], [-5.1, 5.99, 47.95], [0.41, 4.15, 47.98], [-5.36, 4.03, 46.93], [-1.55, 3.93, 46.94], [2.16, 3.92, 46.76], [0.86, 2.5, 45.74], [-3.54, 4.85, 45.45], [-0.59, 5.65, 45.46], [-3.8, 7.5, 44.66], [-1.77, 2.31, 44.67], [-3.33, 5.87, 43.89], [-3.47, 2.22, 43.89], [0.33, 2.07, 43.77], [-4.98, 5.43, 43.1], [0.41, 4.31, 43.13], [-1.49, 2.41, 41.54], [-6.87, 3.54, 41.56], [2.23, 3.97, 40.88], [-1.57, 4.12, 40.77], [-5.23, 3.97, 40.77], [0.12, 4.21, 39.99], [-5.7, 5.59, 39.99], [-2.49, 3.75, 39.2], [-5.44, 2.94, 39.22], [-1.04, 0.6, 38.92], [0.26, 2.02, 37.9], [-3.45, 2.03, 37.72], [-3.46, 5.93, 37.72], [-1.49, 2.25, 36.67], [-7.0, 4.08, 36.71], [-3.63, 3.8, 36.43], [-1.73, 5.71, 36.45], [-5.11, 6.0, 36.18], [0.42, 4.14, 36.18], [-5.36, 4.03, 35.15], [-1.55, 3.95, 35.17], [2.17, 3.94, 34.99], [0.87, 2.57, 33.9], [-3.55, 4.9, 33.71], [-0.59, 5.79, 33.79], [-7.27, 3.76, 32.88], [-1.77, 2.05, 32.87], [-3.3, 5.85, 32.12], [-3.5, 2.23, 32.17], [0.38, 2.12, 31.96], [-4.98, 5.64, 31.35], [0.04, 4.34, 31.43]], "largest_force_eV_per_A": 0.044}, "notes_on_the_results": {"warnings": ["r²SCAN all but closes SnO's gap, so its edges are less sure.", "In the joined cell, through much of the slab of Bi₂TeO₅, some distances between neighbours have changed by about 0.3 Å beyond any strain, so it may no longer have the structure that is named."]}, "run_times": ["structure search with the learned potential PET-MAD and D3 (124 atoms): 540 s on 16 vCPUs (AMD EPYC).", "r²SCAN+rVV10 potentials and edges of a bulk crystal in our DFT code, 2 runs (4 to 32 atoms): 7 to 11 s each on 16 vCPUs (AMD EPYC, Intel Xeon).", "HSE06 band edges of a bulk crystal in our DFT code (4 atoms): 8 s on 16 vCPUs (AMD EPYC).", "HSE06 band edges of a bulk crystal in our DFT code (32 atoms): 25 s on 60 vCPUs (AMD EPYC).", "r²SCAN+rVV10 relaxation of a slab in our DFT code, 3 runs (60 to 124 atoms): 90 to 343 s each on 16 vCPUs (Intel Xeon).", "r²SCAN+rVV10 single point of a slab in our DFT code, 3 runs (60 to 124 atoms): 56 to 259 s each on 16 vCPUs (Intel Xeon)."]}